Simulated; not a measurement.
{"formula": "Sc5Ni2Al4", "space_group": "Pbam", "property": "orbital make-up of the electronic states", "method": {"name": "r²SCAN, with Löwdin's projections of the states", "program": "our DFT code", "known_error": "In our tests on 61 crystals, our DFT code and VASP agreed within 0.05 eV on a centre and 1 point on a share nine times in ten, but another choice of orbitals often changes a share by 10 to 60% of itself, and typically moves a centre by 0.1 eV, or by 0.3 for an early metal's d and 0.7 for a metal's p."}, "notes": ["Our DFT code projects the states on free atoms' orbitals, made orthogonal by Löwdin's method, and our own script averages over energy, so counts and shares are approximate.", "A shell's centre is the mean energy of the middle 80% of its filled states, over all its element's atoms, and its marks are the means around their 10% and 90% points. Its count includes its share of the bonds, so a formally empty shell has one too.", "Energies are from the Fermi level, and states are counted down to −12 eV, or −17 for Sc 3d and Al 3p. A shell may have gaps between its marks, so its centre is a mean and needn't be a level. Weight in a distant band can pull a mark far out, and the centre too.", "Densities of states are of both spins, and are converged to about 5%, except beside narrow peaks and in dips. Those at the Fermi level are averaged over about 0.1 eV, so beside a steep edge they take in its tail.", "The rest of the states lies in shells that aren't named, such as most elements' outer s, or in no orbital, as between the atoms. Most metals' empty p shells aren't projected on, so their neighbours' counts and shares take in part of that weight.", "The d shell of Sc is wide enough to take in part of the neighbours' states, so its weight in the filled states and at the Fermi level can be too high."], "structure": {"cell": {"a": 7.29, "b": 16.55, "c": 3.241}, "sites": [["Sc", "2a", 0, 0, 0], ["Sc", "4g", 0.1209, 0.4182, 0], ["Sc", "4g", 0.2445, 0.2212, 0], ["Ni", "4h", 0.0276, 0.3057, 0.5], ["Al", "4h", 0.0718, 0.8481, 0.5], ["Al", "4h", 0.208, 0.5724, 0.5]], "relaxed_in": "r²SCAN", "starting_structure": "a guess, made by putting other elements into a known structure and scaling its cell"}, "values": {"filled_shells": {"Sc 3d": {"electrons_per_atom": 1.9, "centre_eV": -1.86, "lower_mark_eV": -4.4, "upper_mark_eV": -0.3}, "Ni 3d": {"electrons_per_atom": 8.9, "centre_eV": -2.25, "lower_mark_eV": -2.9, "upper_mark_eV": -1.3}, "Al 3p": {"electrons_per_atom": 2.5, "centre_eV": -2.44, "lower_mark_eV": -5.4, "upper_mark_eV": -0.6}}, "states_at_the_fermi_level_per_eV_per_atom": 0.6, "mean_states_per_eV_per_atom_in_ranges_from_the_fermi_level": {"−1.5 to 0 eV": 0.68, "−0.3 to 0 eV": 0.49, "0 to 0.3 eV": 0.56, "0 to 1.5 eV": 0.66}, "shares_at_the_fermi_level_percent": {"Sc 3d": 59, "Al 3p": 20, "Ni 3d": 8, "the rest": 12}, "states_at_the_fermi_level_per_eV_per_atom_of_its_element": {"Sc 3d": 0.77, "Ni 3d": 0.26, "Al 3p": 0.33}}, "ground_state": {"method": "r²SCAN", "program": "our DFT code", "energy_above_hull_meV_per_atom": 0, "magnetic_order": "none"}, "notes_on_the_results": {"notes": ["Within 1.5 eV of the Fermi level the density of states, per eV and atom and averaged over about 0.1 eV, is highest (1.03) at −1.25 eV. Within 1.5 eV of the Fermi level it is lowest (0.43) at +0.55 eV."]}, "run_times": {"this_property": ["Our DFT code, r²SCAN single point with density of states (22 atoms, 165 k-points, 720-point k-mesh for the density of states): 82 s on 16 vCPUs (Intel Xeon)."]}}